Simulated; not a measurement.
{"formula": "RhIrP6", "space_group": "C2/m", "property": "orbital make-up of the electronic states", "method": {"name": "r²SCAN, with Löwdin's projections of the states", "program": "our DFT code", "known_error": "In our tests on 61 crystals, our DFT code and VASP agreed within 0.05 eV on a centre and 1 point on a share nine times in ten, but another choice of orbitals often changes a share by 10 to 60% of itself, and typically moves a centre by 0.1 eV, or by 0.3 for an early metal's d and 0.7 for a metal's p."}, "notes": ["Our DFT code projects the states on free atoms' orbitals, made orthogonal by Löwdin's method, and our own script averages over energy, so counts and shares are approximate.", "A shell's centre is the mean energy of the middle 80% of its filled states, over all its element's atoms, and its marks are the means around their 10% and 90% points. Its count includes its share of the bonds, so a formally empty shell has one too.", "Energies are from the Fermi level, and states are counted down to −12 eV, or −17 for P 3p. A shell may have gaps between its marks, so its centre is a mean and needn't be a level. Weight in a distant band can pull a mark far out, and the centre too.", "Densities of states are of both spins, and are converged to about 5%, except beside narrow peaks and in dips. Those at the Fermi level are averaged over about 0.1 eV, so beside a steep edge they take in its tail.", "The rest of the states lies in shells that aren't named, such as most elements' outer s, or in no orbital, as between the atoms. Most metals' empty p shells aren't projected on, so their neighbours' counts and shares take in part of that weight.", "These states are calculated without spin–orbit coupling, which would split Ir 5d."], "caution": "Some of these results are doubtful; see the notes after them.", "values": {"filled_shells": {"Rh 4d": {"electrons_per_atom": 8.0, "centre_eV": -4.55, "lower_mark_eV": -7.1, "upper_mark_eV": -2.9}, "Ir 5d": {"electrons_per_atom": 7.7, "centre_eV": -4.72, "lower_mark_eV": -7.5, "upper_mark_eV": -2.8}, "P 3p": {"electrons_per_atom": 3.4, "centre_eV": -5.43, "lower_mark_eV": -10.3, "upper_mark_eV": -2.4}}, "states_at_the_fermi_level_per_eV_per_atom": 0.013, "mean_states_per_eV_per_atom_in_ranges_from_the_fermi_level": {"−1.5 to 0 eV": 0.028, "−0.3 to 0 eV": 0.004, "0 to 0.3 eV": 0.19, "0 to 1.5 eV": 0.44}, "shares_at_the_fermi_level_percent": {"P 3p": 32, "Rh 4d": 21, "Ir 5d": 13, "the rest": 34}, "states_at_the_fermi_level_per_eV_per_atom_of_its_element": {"Rh 4d": 0.022, "Ir 5d": 0.014, "P 3p": 0.006}}, "structure": {"cell": {"a": 11.368, "b": 8.035, "c": 8.036, "beta": 135.02}, "sites": [["Rh", "4e", 0.25, 0.25, 0], ["Ir", "4f", 0.25, 0.25, 0.5], ["P", "4i", 0.1398, 0, 0.9948], ["P", "4i", 0.139, 0, 0.2846], ["P", "8j", 0.0002, 0.3546, 0.6396], ["P", "8j", 0.1453, 0.3606, 0.1449]], "relaxed_in": "r²SCAN", "starting_structure": "a guess, made by putting other elements into another crystal's structure, and relaxing or resizing it with learned potentials"}, "ground_state": {"method": "r²SCAN", "program": "our DFT code", "energy_above_hull_meV_per_atom": 0, "magnetic_order": "none"}, "notes_on_the_results": {"notes": ["Averaged over about 0.1 eV, the curve that gives the ranges' means has 0.058 at its own Fermi level, so the figures at the Fermi level depend much on how the states are smeared and sampled.", "Within 1.5 eV of the Fermi level the density of states, per eV and atom and averaged over about 0.1 eV, is highest (0.71) at +0.70 eV. Within 1.5 eV of the Fermi level it is lowest (0.005) at −0.15 eV.", "The remaining notes are on the crystal's structure and ground state.", "The ground state's bands, in r²SCAN, touch or overlap only slightly, and that functional can close a real gap."]}, "run_times": {"this_property": ["Our DFT code, r²SCAN single point with density of states (16 atoms, 6×6×6 k-mesh, 12×12×12 k-mesh for the density of states): 57 s on 16 vCPUs (AMD EPYC)."]}}